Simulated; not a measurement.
{"material": "Pm-3n V₃Ge(111) on P6₃/mmc MoSe₂(0001)", "family": "metals on semiconductors and insulators", "design": {"substrate": "MoSe2", "film": "V3Ge", "fit": 1}, "method": "One abrupt interface between two stoichiometric slabs in vacuum, at 0 K, with the film strained to the substrate. Indices are on the axes of each space group's standard setting. Each crystal was relaxed beforehand in r²SCAN+rVV10 in VASP. The learned potential PET-MAD ranked its faces and endings, and with D3 chose the arrangement, and but for magnetic metals and some other magnets set the film's thinning and inner displacements and each slab's far face, which DFT holds as they are. r²SCAN+rVV10 in our DFT code (PAW, 480 eV, dipole correction) relaxed up to 6 Å on each side of the interface, and the same atoms of each slab alone, for up to three pairs of endings. The values are those of the pair with the highest work of separation less the cost of its two cuts, which is the potential's less what the bare slabs gain in DFT. Band edges are those of the unstrained bulk crystals in HSE06, plus any spin–orbit shift from r²SCAN in VASP, lined up by the atoms' potentials in each slab's middle, and followed to the interface along any field there.", "check_against_measurements": {"summary": "The barriers were compared with published measurements on 249 pairs, whatever face was measured and with a pair's two barriers related by its measured gap, and were 0.45 eV off for electrons and 0.53 for holes (root mean square), with the largest misses on wide gaps. Their differences between two substrates under one metal beat predicting none, though for electrons only narrowly without the gaps of over 5 eV, but those between two metals on one substrate didn't: they were 0.44 eV off against 0.38, though 70% of those measured at 0.2 eV or more had the right sign. The works were compared with those of 62 pairs, mostly from liquid drops on ceramics or glass and then raised by 28% (the median by which the solid metals' calculated surface energies exceed their liquids' measured surface tensions), and were 0.76 J/m² too high on average, most of all on nitrides, SiC and diamond, and their differences were worse than predicting none (1.04 against 0.54 J/m²). The dipole is unchecked. Where two metals' barriers were calculated to differ by 0.65 eV or more, the measured difference was typically a third of that, so a ranking of metals is the calculation's, and may not hold in real contacts. The 25 electron barriers that were calculated at 0.6 eV or less, with 1.5 eV or more for holes, were 0.5 eV too low on average. About a fifth of the library was added after this comparison: most of its magnets, ordered alloys and semimetals, every crystal of over 24 atoms, and those with Pr, Nd or a noble gas. Eleven electron barriers with those metals, seven of them Cr's, were then 0.77 eV off, or 0.43 without Cr on BN, which was 2.2 eV too low. Three more were stopped unfinished.", "properties": {"electron barrier": {"bar": "missed, with an error in a change of substrate of 0.63 eV, against a bar of 0.40 and 1.31 for predicting no change", "least_change_taken_as_resolved": "0.65 eV"}, "hole barrier": {"bar": "missed, with an error in a change of substrate of 0.80 eV, against a bar of 0.40 and 1.71 for predicting no change", "least_change_taken_as_resolved": "0.8 eV"}}, "failed": {"a barrier's change between two metals on one substrate": "an error of 0.44 eV, against a bar of 0.40 and 0.38 for predicting no change", "work of separation": "an error in a change of 1.04 J/m², against a bar of 0.45 and 0.54 for predicting no change"}}, "known_limit": "Against measurements of liquid metals on crystals with a gap, this method's works of separation did worse than predicting no change. They are those of ideal, clean faces, and can be many times the measured ones, above all on diamond, SiC and nitrides.", "warnings": ["V₃Ge is taken to have no magnetic order, and so has no spin here, whether or not r²SCAN would give it a moment.", "Nothing tests how far the two crystals would react in time, or whether this interface could be grown. Other faces, endings or oxygen contents can give very different values."], "substrate": {"formula": "MoSe2", "space_group": "P6_3/mmc", "lattice_lengths_A": [3.31, 3.31, 13.126], "face": "(0001)", "cells_in_the_ending": 1, "outer_planes_before_relaxing": "Se, Mo at 1.7 Å", "on_the_relaxed_bare_face": "each element's outermost atom lies at a depth of 0.0 Å for Se and 1.7 Å for Mo", "hse06_gap_eV": 1.4, "r2scan_rvv10_gap_without_spin_orbit_coupling_eV": 1.0, "spin_orbit_coupling_included": true, "bare_ionisation_energy_eV": 5.4, "bare_electron_affinity_eV": 4.0}, "film": {"formula": "V3Ge", "space_group": "Pm-3n", "lattice_lengths_A": [4.73, 4.73, 4.73], "face": "(111)", "cells_in_the_ending": 1, "outer_planes_before_relaxing": "V₃, Ge at 0.7 Å, V₃ at 1.4 Å, Ge at 2.0 Å", "on_the_relaxed_bare_face": "each element's outermost atom lies at a depth of 0.0 Å for V and 0.6 Å for Ge", "note": "The lattice lengths are the unstrained crystal's, and the bare levels the strained film's.", "bare_work_function_eV": 3.92}, "fit": "1 cell of V₃Ge(111) on 4 of MoSe₂(0001), with [1-10] along [11-20], in 38.0 Å² and 84 atoms; the film is strained by −1.0% and −1.0% in the plane and +1.1% along its normal", "values": {"electron_barrier_eV": 0.64, "hole_barrier_eV": 0.76, "work_of_separation_J_per_m2": 1.33, "shortest_distance_across_A": 2.44, "interface_dipole_eV": -0.71}, "standard_errors": {}, "definitions": {"electron_barrier_eV": "The substrate's conduction edge less the Fermi level.", "hole_barrier_eV": "The Fermi level less the substrate's valence edge.", "work_of_separation_J_per_m2": "The energy to part the interface into two relaxed slabs, with the film still strained.", "shortest_distance_across_A": "The shortest distance between an atom of the substrate and one of the film.", "interface_dipole_eV": "How far joining raises the film's levels against the substrate's, from where a common vacuum level puts them."}, "search": ["the learned potential PET-MAD, with D3's dispersion, relaxed 32 placings of 2 pairs of endings, and has a work of separation of 1.82 J/m² for this one", "MoSe₂ ends, before relaxing and in one cell of its face, in Se, Mo at 1.7 Å", "V₃Ge ends, before relaxing and in one cell of its face, in V₃, Ge at 0.7 Å, V₃ at 1.4 Å, Ge at 2.0 Å"], "other_endings": ["in the same DFT with V₃Ge ending in Ge, V₃ at 0.7 Å, Ge at 1.4 Å, V₃ at 2.0 Å, which ranks 0.38 J/m² behind: electron barrier 0.46 eV, hole barrier 0.94 eV, dipole −0.32 eV and work of separation 0.97 J/m², with a bare work function of 4.14 eV for V₃Ge and Ge–Se nearest across (its joined cell's furthest atom, of Ge, moved 0.35 Å)"], "bonding": "shortest distance across 2.44 Å (V–Se, the film's atom first); contacts within 1.17 times their covalent radii and 0.7 Å of both atoms' shortest: V–Se 31.6 per nm² at 2.44–2.77 Å", "structure": {"cell_A": [[6.62, 0.0, 0.0], [-3.31, 5.733, 0.0], [0.0, 0.0, 50.4]], "symbols": "Se Mo Se Se Mo Se Se Mo Se Se Mo Se Se Mo Se Se Mo Se Se Mo Se Se Mo Se Se Mo Se Se Mo Se Se Mo Se Se Mo Se Se Mo Se Se Mo Se Se Mo Se Se Mo Se Ge V V V Ge V V V Ge V V V Ge V V V Ge V V V Ge V V V Ge V V V Ge V V V Ge V V V", "substrate_atoms": 48, "positions_from_the_learned_potential_A": [[1.66, 0.96, 7.17], [0.0, 1.91, 8.82], [1.66, 0.95, 10.47], [0.0, 1.91, 13.76], [1.66, 0.96, 15.42], [0.0, 1.91, 17.08], [1.66, 0.96, 20.32], [0.0, 1.91, 21.98], [1.66, 0.96, 23.64], [0.04, 1.95, 26.75], [1.65, 0.96, 28.46], [0.17, 2.02, 30.28], [0.0, 3.82, 7.17], [-1.65, 4.78, 8.82], [0.0, 3.82, 10.47], [-1.66, 4.78, 13.76], [0.0, 3.82, 15.42], [-1.66, 4.78, 17.08], [0.0, 3.82, 20.32], [-1.66, 4.78, 21.98], [0.0, 3.82, 23.64], [-1.72, 4.8, 26.75], [-0.23, 3.77, 28.44], [-1.84, 4.87, 30.28], [4.97, 0.96, 7.17], [3.31, 1.91, 8.82], [4.97, 0.95, 10.47], [3.31, 1.91, 13.76], [4.96, 0.96, 15.42], [3.31, 1.91, 17.08], [4.96, 0.96, 20.32], [3.31, 1.91, 21.98], [4.96, 0.96, 23.64], [3.32, 1.85, 26.75], [5.02, 1.17, 28.44], [3.31, 1.71, 30.3], [3.31, 3.82, 7.17], [1.66, 4.78, 8.82], [3.31, 3.82, 10.47], [1.66, 4.78, 13.76], [3.31, 3.82, 15.42], [1.66, 4.78, 17.08], [3.31, 3.82, 20.32], [1.66, 4.78, 21.98], [3.31, 3.82, 23.64], [1.65, 4.78, 26.91], [3.45, 3.66, 28.44], [1.65, 4.78, 29.85], [1.64, 0.96, 43.23], [5.69, 1.45, 42.56], [-0.8, 4.23, 42.56], [3.34, 2.95, 42.56], [1.64, 4.79, 41.86], [0.73, 2.36, 41.29], [-2.41, 5.21, 41.29], [3.31, 1.06, 41.29], [4.95, 2.88, 40.5], [2.47, 3.33, 39.89], [5.8, 0.5, 39.89], [-0.03, 4.8, 39.89], [1.65, 0.97, 39.22], [-2.49, 4.32, 38.51], [4.12, 1.44, 38.51], [-0.0, 2.87, 38.51], [1.65, 4.79, 37.85], [-0.84, 5.28, 37.16], [2.47, 2.39, 37.16], [0.0, 0.96, 37.16], [4.96, 2.88, 36.46], [4.11, 0.49, 35.79], [0.83, 3.34, 35.79], [3.31, 4.81, 35.79], [1.65, 0.97, 35.08], [-0.79, 1.39, 34.46], [-0.82, 4.38, 34.46], [3.23, 2.86, 34.46], [1.65, 4.79, 33.78], [0.9, 2.41, 32.93], [-2.54, 5.34, 32.94], [3.27, 0.89, 32.94], [4.95, 2.88, 32.75], [2.75, 3.6, 31.76], [5.42, 0.61, 31.76], [0.06, 4.42, 31.76]], "relaxed_positions_A": [[1.66, 0.96, 7.17], [0.0, 1.91, 8.82], [1.66, 0.95, 10.47], [0.0, 1.91, 13.76], [1.66, 0.96, 15.42], [0.0, 1.91, 17.08], [1.66, 0.96, 20.32], [0.0, 1.91, 21.98], [1.66, 0.96, 23.64], [0.03, 1.94, 26.81], [1.66, 0.96, 28.51], [0.18, 2.03, 30.38], [0.0, 3.82, 7.17], [-1.65, 4.78, 8.82], [0.0, 3.82, 10.47], [-1.66, 4.78, 13.76], [0.0, 3.82, 15.42], [-1.66, 4.78, 17.08], [0.0, 3.82, 20.32], [-1.66, 4.78, 21.98], [0.0, 3.82, 23.64], [-1.7, 4.8, 26.81], [-0.17, 3.78, 28.48], [-1.85, 4.89, 30.38], [4.97, 0.96, 7.17], [3.31, 1.91, 8.82], [4.97, 0.95, 10.47], [3.31, 1.91, 13.76], [4.96, 0.96, 15.42], [3.31, 1.91, 17.08], [4.96, 0.96, 20.32], [3.31, 1.91, 21.98], [4.96, 0.96, 23.64], [3.3, 1.88, 26.8], [4.99, 1.13, 28.47], [3.3, 1.7, 30.39], [3.31, 3.82, 7.17], [1.66, 4.78, 8.82], [3.31, 3.82, 10.47], [1.66, 4.78, 13.76], [3.31, 3.82, 15.42], [1.66, 4.78, 17.08], [3.31, 3.82, 20.32], [1.66, 4.78, 21.98], [3.31, 3.82, 23.64], [1.65, 4.78, 26.89], [3.43, 3.7, 28.47], [1.65, 4.79, 29.87], [1.64, 0.96, 43.3], [5.69, 1.45, 42.62], [-0.79, 4.23, 42.62], [3.35, 2.95, 42.62], [1.65, 4.79, 41.93], [0.73, 2.36, 41.36], [-2.41, 5.21, 41.36], [3.31, 1.06, 41.36], [4.96, 2.88, 40.57], [2.48, 3.33, 39.95], [5.81, 0.5, 39.95], [-0.02, 4.8, 39.95], [1.65, 0.97, 39.28], [-2.49, 4.32, 38.57], [4.13, 1.44, 38.57], [0.0, 2.87, 38.58], [1.65, 4.79, 37.91], [-0.84, 5.28, 37.22], [2.47, 2.39, 37.22], [0.01, 0.96, 37.22], [4.96, 2.88, 36.51], [4.11, 0.49, 35.83], [0.84, 3.33, 35.83], [3.32, 4.81, 35.83], [1.65, 0.97, 35.16], [-0.79, 1.38, 34.51], [-0.8, 4.38, 34.51], [3.23, 2.87, 34.51], [1.65, 4.79, 33.8], [0.89, 2.41, 33.02], [-2.53, 5.32, 33.03], [3.28, 0.9, 33.03], [4.96, 2.88, 32.79], [2.83, 3.69, 31.72], [5.32, 0.62, 31.72], [0.12, 4.31, 31.71]], "largest_force_eV_per_A": 0.047}, "run_times": ["structure search with the learned potential PET-MAD and D3 (84 atoms): 153 s on 16 vCPUs (AMD EPYC).", "r²SCAN+rVV10 potentials and edges of a bulk crystal in our DFT code (6 atoms): 5 s on 16 vCPUs (AMD EPYC).", "HSE06 band edges of a bulk crystal in our DFT code (6 atoms): 9 s on 16 vCPUs (AMD EPYC).", "r²SCAN+rVV10 relaxation of a slab in our DFT code, 5 runs (36 to 84 atoms): 124 to 644 s each on 16 vCPUs (AMD EPYC, Intel Xeon).", "r²SCAN+rVV10 single point of a slab in our DFT code, 5 runs (36 to 84 atoms): 35 to 392 s each on 16 vCPUs (AMD EPYC)."]}